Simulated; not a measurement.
{"material": "P-4m2 AlGaAs₂(001) [zincblende (100)] on Pnma Sr₂Si(001)", "family": "junctions of semiconductors and insulators", "design": {"substrate": "Sr2Si", "film": "AlGaAs2", "fit": 1}, "method": "One abrupt interface between two stoichiometric slabs in vacuum, at 0 K, with the film strained to the substrate. Indices are on the axes of each space group's standard setting. Each crystal was relaxed beforehand in r²SCAN+rVV10 in VASP. The learned potential PET-MAD ranked its faces and endings, and with D3 chose the arrangement, and but for magnetic metals and some other magnets set the film's thinning and inner displacements and each slab's far face, which DFT holds as they are. r²SCAN+rVV10 in our DFT code (PAW, 480 eV, dipole correction) relaxed up to 6 Å on each side of the interface, and the same atoms of each slab alone, for up to three pairs of endings. The values are those of the pair with the highest work of separation less the cost of its two cuts, which is the potential's less what the bare slabs gain in DFT. A further search with PET-MAD and D3 then tried AlGaAs₂(001) with endings that keep alternate atoms of a plane, as on a chessboard. Its best pair of endings was relaxed in the same way, with its next if that was within 0.5 J/m², unless the potential put them over 1.5 J/m² behind the first search's best. They're ranked against single points of the first search's leading pair on that build, whose relaxed bare substrate they use where they share it. In that ranking the cuts' costs are from the bare slabs' DFT energies, with the potential's allowance for one face of a slab having relaxed more than the other. Any lead of under 0.4 J/m² then counts as a tie, as does one against a further pair that rests on the cost of a slab whose two faces are unlike. Band edges are those of the unstrained bulk crystals in HSE06, plus any spin–orbit shift, lined up by the atoms' potentials in each slab's middle, and followed to the interface along any field there. The spin–orbit shifts of Sr₂Si and AlGaAs₂ are from r²SCAN in VASP.", "check_against_measurements": {"summary": "The valence offsets were compared with published measurements on 103 pairs, whatever face was measured, and the conduction offsets on 40, many of them derived from measured gaps. They were 0.91 and 0.93 eV off (root mean square). Half of the valence offsets were within 0.38 eV, but 19 missed by over 1 eV, and the worst by 3.9 eV. Sorted afterwards, those with a face that is said to be made neutral by a partly filled plane, or with a warning of a field, did no better than predicting no change, and those with a gap of over 6 eV were about 1.2 eV off. The work and the dipole are unchecked. About a fifth of the library was added after this comparison: most of its magnets, ordered alloys and semimetals, every crystal of over 24 atoms, and those with Pr, Nd or a noble gas.", "properties": {"valence offset": {"bar": "missed, with a mean error in a change of 0.92 eV, against a bar of 0.35 and 1.76 for predicting no change", "least_change_taken_as_resolved": "0.95 eV"}, "conduction offset": {"bar": "missed, with a mean error in a change of 0.70 eV, against a bar of 0.35 and 1.42 for predicting no change", "least_change_taken_as_resolved": "0.95 eV"}}}, "warnings": ["Under this face, AlGaAs₂'s ordered cell has planes with unlike shares of Ga and Al, where a random alloy's are alike. So its bare levels and the values belong to this ordering and ending, and needn't be the alloy's.", "AlGaAs₂ is a small ordered cell, which stands for a crystal whose mixed atoms are usually disordered. Its gap and band edges may differ from a random one's by a few tenths of an eV.", "Nothing tests how far the two crystals would react in time, or whether this interface could be grown. Other faces, endings or oxygen contents can give very different values."], "caution": "Some of these results are doubtful; see the notes after them.", "substrate": {"formula": "Sr2Si", "space_group": "Pnma", "lattice_lengths_A": [8.091, 5.12, 9.56], "face": "(001)", "cells_in_the_ending": 1, "outer_planes_before_relaxing": "Sr, SrSi at 0.8 Å, SrSi at 2.5 Å", "on_the_relaxed_bare_face": "each element's outermost atom lies at a depth of 0.0 Å for Sr and 0.8 Å for Si", "hse06_gap_eV": 0.79, "r2scan_rvv10_gap_without_spin_orbit_coupling_eV": 0.59, "spin_orbit_coupling_included": true, "bare_ionisation_energy_eV": 2.72, "bare_electron_affinity_eV": 1.93}, "film": {"formula": "AlGaAs2", "space_group": "P-4m2", "lattice_lengths_A": [3.996, 3.996, 5.672], "face": "(001)", "cells_in_the_ending": 2, "outer_planes_before_relaxing": "Ga, As₂ at 1.4 Å, Al₂ at 2.8 Å", "on_the_relaxed_bare_face": "each element's outermost atom lies at a depth of 0.0 Å for Ga, 0.1 Å for As and 1.6 Å for Al", "note": "The lattice lengths are the unstrained crystal's, and the bare levels the strained film's.", "hse06_gap_eV": 1.75, "r2scan_rvv10_gap_without_spin_orbit_coupling_eV": 1.46, "spin_orbit_coupling_included": true, "bare_ionisation_energy_eV": 5.12, "bare_electron_affinity_eV": 3.37}, "fit": "8 cells of AlGaAs₂(001) on 3 of Sr₂Si(001), with [100] along [100], in 124.3 Å² and 218 atoms; the film is strained by +1.2% and −3.9% in the plane and +1.3% along its normal", "values": {"valence_offset_eV": -0.51, "conduction_offset_eV": 0.45, "work_of_separation_J_per_m2": 1.56, "shortest_distance_across_A": 2.26, "interface_dipole_eV": 1.88, "alignment": "straddling (type I), with the lower conduction edge in Sr₂Si and the higher valence edge in Sr₂Si"}, "standard_errors": {"work_of_separation_J_per_m2": 0.05, "valence_offset_eV": 0.09, "conduction_offset_eV": 0.09, "interface_dipole_eV": 0.48, "shortest_distance_across_A": 0.07}, "definitions": {"valence_offset_eV": "The film's valence edge less the substrate's.", "conduction_offset_eV": "The film's conduction edge less the substrate's.", "work_of_separation_J_per_m2": "The energy to part the interface into two relaxed slabs, with the film still strained.", "shortest_distance_across_A": "The shortest distance between an atom of the substrate and one of the film.", "interface_dipole_eV": "How far joining raises the film's levels against the substrate's, from where a common vacuum level puts them.", "standard_errors": "Rough allowances for tied endings, a field in a slab, charge in r²SCAN's bands or a semimetal's gap on the k-mesh. They aren't statistical, and leave out the method's own error."}, "search": ["the learned potential PET-MAD, with D3's dispersion, relaxed 32 placings in its first search and 30 more in its further one, and has a work of separation of 1.57 J/m² for the reported placing", "Sr₂Si ends, before relaxing and in one cell of its face, in Sr, SrSi at 0.8 Å, SrSi at 2.5 Å", "AlGaAs₂(001) is made neutral by a partly filled outer plane, and ends, before relaxing and in 2 cells of its face, in Ga, As₂ at 1.4 Å, Al₂ at 2.8 Å", "AlGaAs₂'s indices are on its ordered cell's axes, and its (001) is the (100) face of its parent zincblende"], "other_endings": null, "bonding": "shortest distance across 2.26 Å (Ga–Si, the film's atom first); contacts within 1.17 times their covalent radii and 0.7 Å of both atoms' shortest: Ga–Si 2.4 per nm² at 2.26–2.61 Å, As–Si 1.6 per nm² at 2.54 Å, As–Sr 9.7 per nm² at 3.01–3.39 Å, Ga–Sr 6.4 per nm² at 3.10–3.50 Å, Al–Sr 3.2 per nm² at 3.63–3.65 Å", "structure": {"cell_A": [[0.0, 8.091, 0.0], [-15.361, 0.0, 0.0], [0.0, 0.0, 60.48]], "symbols": "Sr Si Sr Sr Si Sr Sr Si Sr Sr Si Sr Sr Si Sr Sr Si Sr Sr Si Sr Sr Si Sr Sr Si Sr Sr Si Sr Sr Si Sr Sr Si Sr Sr Si Sr Sr Si Sr Sr Si Sr Sr Si Sr Sr Si Sr Sr Si Sr Sr Si Sr Sr Si Sr Sr Si Sr Sr Si Sr Sr Si Sr Sr Si Sr Sr Si Sr Sr Si Sr Sr Si Sr Sr Si Sr Sr Si Sr Sr Si Sr Ga As As Al Al As As Ga Ga As As Al Al As As Ga Ga As As Al Al As As Ga Ga As As Al Al As As Ga Ga As As Al Al As As Ga Ga As As Al Al As As Ga Ga As As Al Al As As Ga Ga As As Al Al As As Ga Ga As As Al Al As As Ga Ga As As Al Al As As Ga Ga As As Al Al As As Ga Ga As As Al Al As As Ga Ga As As Al Al As As Ga Ga As As Al Al As As Ga Ga As As Al Al As As Ga Ga As As Al Al As As Ga", "substrate_atoms": 90, "positions_from_the_learned_potential_A": [[-6.4, 3.73, 7.89], [-8.96, 2.08, 8.67], [-8.97, 7.06, 8.52], [-6.4, 1.16, 10.25], [-6.41, 6.07, 10.31], [-8.96, 4.01, 11.1], [-8.96, 8.0, 12.55], [-6.4, 2.05, 13.26], [-6.4, 5.27, 13.5], [-8.96, 2.82, 14.98], [-8.96, 6.04, 15.22], [-6.4, 0.15, 15.92], [-6.4, 4.2, 17.34], [-8.96, 1.99, 18.04], [-8.96, 6.86, 18.28], [-6.4, 1.23, 19.76], [-6.4, 6.1, 20.0], [-8.96, 3.89, 20.7], [-8.96, 7.94, 22.12], [-6.4, 2.05, 22.82], [-6.4, 5.27, 23.06], [-8.96, 2.82, 24.54], [-8.96, 6.04, 24.78], [-6.39, 0.16, 25.42], [-6.35, 3.97, 27.0], [-8.89, 1.97, 27.63], [-8.8, 6.84, 27.9], [-6.21, 1.04, 29.44], [-6.22, 5.77, 29.74], [-8.72, 3.76, 30.46], [-1.28, 3.73, 7.89], [-3.84, 2.08, 8.67], [-3.85, 7.06, 8.52], [-1.28, 1.16, 10.25], [-1.29, 6.07, 10.31], [-3.84, 4.01, 11.1], [-3.84, 8.0, 12.55], [-1.28, 2.05, 13.26], [-1.28, 5.27, 13.5], [-3.84, 2.82, 14.98], [-3.84, 6.04, 15.22], [-1.28, 0.15, 15.92], [-1.28, 4.2, 17.34], [-3.84, 1.99, 18.04], [-3.84, 6.86, 18.28], [-1.28, 1.23, 19.76], [-1.28, 6.1, 20.0], [-3.84, 3.89, 20.7], [-3.84, 7.94, 22.12], [-1.28, 2.05, 22.82], [-1.28, 5.27, 23.06], [-3.84, 2.82, 24.54], [-3.84, 6.04, 24.78], [-1.28, 0.16, 25.42], [-1.33, 3.98, 26.99], [-3.85, 1.91, 27.51], [-3.84, 6.76, 27.8], [-1.49, 1.04, 29.44], [-1.45, 5.77, 29.73], [-3.84, 3.76, 30.77], [-11.52, 3.73, 7.89], [-14.08, 2.08, 8.67], [-14.09, 7.06, 8.52], [-11.52, 1.16, 10.25], [-11.53, 6.07, 10.31], [-14.08, 4.01, 11.1], [-14.08, 8.0, 12.55], [-11.52, 2.05, 13.26], [-11.52, 5.27, 13.5], [-14.08, 2.82, 14.98], [-14.08, 6.04, 15.22], [-11.52, 0.15, 15.92], [-11.52, 4.2, 17.34], [-14.08, 1.99, 18.04], [-14.08, 6.86, 18.28], [-11.52, 1.23, 19.76], [-11.52, 6.1, 20.0], [-14.08, 3.89, 20.7], [-14.08, 7.94, 22.12], [-11.52, 2.05, 22.82], [-11.52, 5.27, 23.06], [-14.08, 2.82, 24.54], [-14.08, 6.04, 24.78], [-11.52, 0.03, 25.61], [-11.52, 3.93, 26.87], [-14.15, 1.97, 27.63], [-14.24, 6.85, 27.9], [-11.51, 1.08, 29.62], [-11.52, 6.0, 28.99], [-14.32, 3.76, 30.45], [-7.69, 6.1, 52.59], [-7.69, 3.81, 52.58], [-7.69, 0.3, 52.58], [-5.77, 4.08, 51.02], [-5.77, 0.03, 51.03], [-9.61, 2.05, 49.61], [-5.76, 2.05, 49.61], [-7.69, 6.1, 48.14], [-7.69, 2.06, 48.14], [-7.69, 4.08, 46.74], [-7.69, 0.03, 46.74], [-5.77, 4.08, 45.26], [-5.77, 0.03, 45.26], [-9.61, 2.06, 43.87], [-5.77, 2.06, 43.87], [-7.69, 6.1, 42.39], [-7.69, 2.06, 42.39], [-7.69, 4.08, 40.99], [-7.69, 0.03, 40.99], [-5.77, 4.08, 39.52], [-5.77, 0.03, 39.52], [-9.61, 2.06, 38.12], [-5.77, 2.06, 38.12], [-7.69, 6.12, 36.65], [-7.68, 2.03, 36.66], [-7.69, 4.06, 35.3], [-7.66, 0.04, 35.21], [-5.86, 4.06, 33.73], [-5.86, 0.26, 33.58], [-10.26, 1.95, 32.47], [-6.22, 2.25, 32.18], [-7.98, 7.2, 31.08], [-0.01, 6.1, 52.59], [-0.01, 3.81, 52.58], [-0.01, 0.3, 52.58], [-13.45, 4.08, 51.02], [-13.45, 0.03, 51.03], [-1.93, 2.05, 49.61], [-13.44, 2.05, 49.61], [-0.01, 6.1, 48.14], [-0.01, 2.06, 48.14], [-0.01, 4.08, 46.74], [-0.01, 0.03, 46.74], [-13.45, 4.08, 45.26], [-13.45, 0.03, 45.26], [-1.93, 2.06, 43.87], [-13.45, 2.06, 43.87], [-0.01, 6.1, 42.39], [-0.01, 2.06, 42.39], [-0.01, 4.08, 40.99], [-0.01, 0.03, 40.99], [-13.45, 4.08, 39.52], [-13.45, 0.03, 39.52], [-1.93, 2.06, 38.12], [-13.45, 2.06, 38.12], [-0.0, 6.12, 36.65], [-0.02, 2.03, 36.66], [-0.01, 4.07, 35.3], [-0.03, 0.04, 35.21], [-13.39, 3.9, 33.94], [-13.37, 8.08, 33.9], [-1.46, 2.24, 32.18], [-12.79, 1.95, 32.47], [-15.08, 7.2, 31.08], [-11.53, 2.06, 52.59], [-11.53, 7.86, 52.58], [-11.53, 4.34, 52.58], [-9.61, 0.03, 51.02], [-9.61, 4.08, 51.03], [-13.45, 6.1, 49.61], [-9.6, 6.1, 49.61], [-11.53, 2.06, 48.14], [-11.53, 6.1, 48.14], [-11.53, 0.03, 46.74], [-11.53, 4.08, 46.74], [-9.61, 0.03, 45.26], [-9.61, 4.08, 45.26], [-13.45, 6.1, 43.87], [-9.61, 6.1, 43.87], [-11.53, 2.06, 42.39], [-11.53, 6.1, 42.39], [-11.53, 0.03, 40.99], [-11.53, 4.08, 40.99], [-9.61, 0.03, 39.52], [-9.61, 4.08, 39.52], [-13.45, 6.1, 38.12], [-9.61, 6.1, 38.12], [-11.53, 2.02, 36.71], [-11.53, 6.08, 36.75], [-11.53, 8.06, 35.41], [-11.53, 4.08, 35.41], [-9.68, 8.09, 33.9], [-9.67, 3.9, 33.94], [-13.51, 5.98, 32.6], [-9.55, 5.98, 32.6], [-11.52, 6.05, 31.27], [-3.85, 2.06, 52.59], [-3.85, 7.86, 52.58], [-3.85, 4.34, 52.58], [-1.93, 0.03, 51.02], [-1.93, 4.08, 51.03], [-5.77, 6.1, 49.61], [-1.92, 6.1, 49.61], [-3.85, 2.06, 48.14], [-3.85, 6.1, 48.14], [-3.85, 0.03, 46.74], [-3.85, 4.08, 46.74], [-1.93, 0.03, 45.26], [-1.93, 4.08, 45.26], [-5.77, 6.1, 43.87], [-1.93, 6.1, 43.87], [-3.85, 2.06, 42.39], [-3.85, 6.1, 42.39], [-3.85, 0.03, 40.99], [-3.85, 4.08, 40.99], [-1.93, 0.03, 39.52], [-1.93, 4.08, 39.52], [-5.77, 6.1, 38.12], [-1.93, 6.1, 38.12], [-3.85, 2.07, 36.58], [-3.85, 6.16, 36.57], [-3.85, 0.1, 35.03], [-3.85, 4.13, 35.13], [-1.84, 0.26, 33.57], [-1.84, 4.06, 33.73], [-5.82, 6.14, 32.21], [-1.88, 6.14, 32.19], [-3.86, 7.29, 30.98]], "relaxed_positions_A": [[-6.4, 3.73, 7.89], [-8.96, 2.08, 8.67], [-8.97, 7.06, 8.52], [-6.4, 1.16, 10.25], [-6.41, 6.07, 10.31], [-8.96, 4.01, 11.1], [-8.96, 8.0, 12.55], [-6.4, 2.05, 13.26], [-6.4, 5.27, 13.5], [-8.96, 2.82, 14.98], [-8.96, 6.04, 15.22], [-6.4, 0.15, 15.92], [-6.4, 4.2, 17.34], [-8.96, 1.99, 18.04], [-8.96, 6.86, 18.28], [-6.4, 1.23, 19.76], [-6.4, 6.1, 20.0], [-8.96, 3.89, 20.7], [-8.96, 7.94, 22.12], [-6.4, 2.05, 22.82], [-6.4, 5.27, 23.06], [-8.96, 2.82, 24.54], [-8.96, 6.04, 24.78], [-6.39, 0.17, 25.42], [-6.35, 3.99, 27.02], [-8.9, 1.96, 27.63], [-8.79, 6.86, 27.86], [-6.22, 1.02, 29.46], [-6.22, 5.77, 29.74], [-8.73, 3.75, 30.45], [-1.28, 3.73, 7.89], [-3.84, 2.08, 8.67], [-3.85, 7.06, 8.52], [-1.28, 1.16, 10.25], [-1.29, 6.07, 10.31], [-3.84, 4.01, 11.1], [-3.84, 8.0, 12.55], [-1.28, 2.05, 13.26], [-1.28, 5.27, 13.5], [-3.84, 2.82, 14.98], [-3.84, 6.04, 15.22], [-1.28, 0.15, 15.92], [-1.28, 4.2, 17.34], [-3.84, 1.99, 18.04], [-3.84, 6.86, 18.28], [-1.28, 1.23, 19.76], [-1.28, 6.1, 20.0], [-3.84, 3.89, 20.7], [-3.84, 7.94, 22.12], [-1.28, 2.05, 22.82], [-1.28, 5.27, 23.06], [-3.84, 2.82, 24.54], [-3.84, 6.04, 24.78], [-1.29, 0.17, 25.42], [-1.33, 3.99, 27.02], [-3.84, 1.91, 27.52], [-3.84, 6.8, 27.78], [-1.47, 1.02, 29.46], [-1.47, 5.77, 29.74], [-3.84, 3.71, 30.73], [-11.52, 3.73, 7.89], [-14.08, 2.08, 8.67], [-14.09, 7.06, 8.52], [-11.52, 1.16, 10.25], [-11.53, 6.07, 10.31], [-14.08, 4.01, 11.1], [-14.08, 8.0, 12.55], [-11.52, 2.05, 13.26], [-11.52, 5.27, 13.5], [-14.08, 2.82, 14.98], [-14.08, 6.04, 15.22], [-11.52, 0.15, 15.92], [-11.52, 4.2, 17.34], [-14.08, 1.99, 18.04], [-14.08, 6.86, 18.28], [-11.52, 1.23, 19.76], [-11.52, 6.1, 20.0], [-14.08, 3.89, 20.7], [-14.08, 7.94, 22.12], [-11.52, 2.05, 22.82], [-11.52, 5.27, 23.06], [-14.08, 2.82, 24.54], [-14.08, 6.04, 24.78], [-11.52, 0.05, 25.58], [-11.52, 3.95, 26.87], [-14.15, 1.96, 27.63], [-14.26, 6.86, 27.86], [-11.52, 1.06, 29.65], [-11.52, 5.97, 29.03], [-14.32, 3.75, 30.45], [-7.69, 6.1, 52.62], [-7.69, 3.81, 52.6], [-7.69, 0.3, 52.61], [-5.77, 4.08, 51.05], [-5.77, 0.03, 51.05], [-9.61, 2.05, 49.64], [-5.76, 2.05, 49.64], [-7.68, 6.1, 48.16], [-7.68, 2.06, 48.16], [-7.68, 4.08, 46.77], [-7.68, 0.03, 46.77], [-5.76, 4.08, 45.29], [-5.76, 0.03, 45.29], [-9.6, 2.06, 43.9], [-5.76, 2.06, 43.9], [-7.68, 6.1, 42.42], [-7.68, 2.06, 42.42], [-7.68, 4.08, 41.02], [-7.68, 0.03, 41.02], [-5.76, 4.08, 39.54], [-5.76, 0.03, 39.54], [-9.6, 2.06, 38.15], [-5.76, 2.06, 38.15], [-7.69, 6.12, 36.67], [-7.67, 2.03, 36.68], [-7.67, 4.06, 35.33], [-7.65, 0.04, 35.23], [-5.85, 4.09, 33.73], [-5.84, 0.29, 33.58], [-10.26, 1.95, 32.49], [-6.24, 2.27, 32.2], [-8.04, 7.13, 31.0], [-0.01, 6.1, 52.62], [-0.0, 3.81, 52.6], [-0.01, 0.3, 52.61], [-13.45, 4.08, 51.05], [-13.45, 0.03, 51.05], [-1.93, 2.05, 49.64], [-13.44, 2.05, 49.64], [-0.0, 6.1, 48.16], [-0.0, 2.06, 48.16], [-0.0, 4.08, 46.77], [-0.0, 0.03, 46.77], [-13.44, 4.08, 45.29], [-13.44, 0.03, 45.29], [-1.92, 2.06, 43.9], [-13.45, 2.06, 43.9], [-0.0, 6.1, 42.42], [-0.0, 2.06, 42.42], [-0.0, 4.08, 41.02], [-0.0, 0.03, 41.02], [-13.44, 4.08, 39.54], [-13.44, 0.03, 39.54], [-1.92, 2.06, 38.15], [-13.45, 2.06, 38.15], [0.0, 6.12, 36.67], [-0.02, 2.03, 36.68], [-0.02, 4.06, 35.33], [-0.04, 0.04, 35.23], [-13.39, 3.89, 33.97], [-13.38, 8.08, 33.9], [-1.45, 2.27, 32.2], [-12.78, 1.95, 32.49], [-15.01, 7.13, 31.0], [-11.53, 2.06, 52.62], [-11.53, 7.86, 52.6], [-11.53, 4.34, 52.61], [-9.61, 0.03, 51.05], [-9.61, 4.08, 51.05], [-13.45, 6.1, 49.64], [-9.6, 6.1, 49.64], [-11.52, 2.06, 48.16], [-11.52, 6.1, 48.16], [-11.52, 0.03, 46.77], [-11.52, 4.08, 46.77], [-9.6, 0.03, 45.29], [-9.6, 4.08, 45.29], [-13.45, 6.1, 43.9], [-9.6, 6.1, 43.9], [-11.52, 2.06, 42.42], [-11.52, 6.1, 42.42], [-11.52, 0.03, 41.02], [-11.52, 4.08, 41.02], [-9.6, 0.03, 39.54], [-9.6, 4.08, 39.54], [-13.45, 6.1, 38.15], [-9.6, 6.1, 38.15], [-11.52, 2.0, 36.73], [-11.52, 6.06, 36.76], [-11.52, 8.04, 35.42], [-11.53, 4.05, 35.44], [-9.67, 8.08, 33.9], [-9.66, 3.89, 33.97], [-13.52, 5.95, 32.64], [-9.53, 5.95, 32.64], [-11.52, 6.0, 31.29], [-3.85, 2.06, 52.62], [-3.85, 7.86, 52.6], [-3.85, 4.34, 52.61], [-1.93, 0.03, 51.05], [-1.93, 4.08, 51.05], [-5.77, 6.1, 49.64], [-1.92, 6.1, 49.64], [-3.84, 2.06, 48.16], [-3.84, 6.1, 48.16], [-3.84, 0.03, 46.77], [-3.84, 4.08, 46.77], [-1.92, 0.03, 45.29], [-1.92, 4.08, 45.29], [-5.76, 6.1, 43.9], [-1.92, 6.1, 43.9], [-3.84, 2.06, 42.42], [-3.84, 6.1, 42.42], [-3.84, 0.03, 41.02], [-3.84, 4.08, 41.02], [-1.92, 0.03, 39.54], [-1.92, 4.08, 39.54], [-5.76, 6.1, 38.15], [-1.92, 6.1, 38.15], [-3.84, 2.09, 36.59], [-3.84, 6.17, 36.58], [-3.84, 0.11, 35.06], [-3.84, 4.14, 35.15], [-1.84, 0.29, 33.58], [-1.83, 4.09, 33.73], [-5.82, 6.16, 32.21], [-1.87, 6.16, 32.21], [-3.84, 7.21, 30.92]], "largest_force_eV_per_A": 0.019}, "notes_on_the_results": {"warnings": ["AlGaAs₂'s bare levels, and so the dipole, are those of its partly filled plane, and may be far from a real surface's. So may the line-up, where the crystals hardly bond.", "The joined cell has rearranged, moving an atom of Ga in AlGaAs₂ by 3.0 Å, and another search could end elsewhere.", "Alone, the slab of AlGaAs₂ has rearranged, moving an atom of Ga by 1.2 Å. Its bare levels are that slab's, and the work is measured against it.", "Another arrangement ties with the reported one, so its values could have come first."], "why_null": "Values of other_endings that aren't known to be sound are left out."}, "run_times": ["structure search with the learned potential PET-MAD and D3 (218 atoms): 369 s on 16 vCPUs (AMD EPYC).", "r²SCAN+rVV10 potentials and edges of a bulk crystal in our DFT code, 2 runs (4 to 12 atoms): 6 to 7 s each on 16 vCPUs (AMD EPYC, Intel Xeon).", "HSE06 band edges of a bulk crystal in our DFT code, 2 runs (4 to 12 atoms): 9 to 10 s each on 16 vCPUs (AMD EPYC).", "r²SCAN+rVV10 relaxation of a slab in our DFT code, 3 runs (90 to 218 atoms): 278 to 1,273 s each on 16 vCPUs (Intel Xeon).", "r²SCAN+rVV10 single point of a slab in our DFT code (218 atoms): 235 s on 60 vCPUs (AMD EPYC).", "r²SCAN+rVV10 single point of a slab in our DFT code, 2 runs (90 to 128 atoms): 75 to 338 s each on 16 vCPUs (AMD EPYC, Intel Xeon).", "structure search with the learned potential PET-MAD and D3 (218 atoms): 434 s on 16 vCPUs (Intel Xeon).", "r²SCAN+rVV10 single point of a slab in our DFT code, 4 runs (128 to 218 atoms): 118 to 669 s each on 16 vCPUs (AMD EPYC, Intel Xeon).", "r²SCAN+rVV10 single point of a slab in our DFT code, 3 runs (90 to 128 atoms): 83 to 612 s each on 8 vCPUs (AMD EPYC, Intel Xeon).", "potentials and band edges of a bulk crystal in our DFT code, in r²SCAN+rVV10, 2 runs (4 to 12 atoms): 5 s each on 16 vCPUs (AMD EPYC, Intel Xeon).", "r²SCAN+rVV10 relaxation of a slab in our DFT code, 2 runs (218 atoms): 245 to 983 s each on 32 vCPUs (Intel Xeon).", "r²SCAN+rVV10 relaxation of a slab in our DFT code, 2 runs (128 atoms): 120 to 145 s each on 16 vCPUs (AMD EPYC).", "energies of bare slabs, with their faces cut and relaxed, in the learned potential PET-MAD with D3, 2 runs (128 atoms): 28 to 32 s each on 4 vCPUs (Intel Xeon).", "HSE06 band edges of Sr₂Si, at listed points and over the zone, in our DFT code (12 atoms): 13 s on 16 vCPUs (Intel Xeon).", "HSE06 band edges of AlGaAs₂, at listed points and over the zone, in our DFT code (4 atoms): 11 s on 16 vCPUs (AMD EPYC)."]}